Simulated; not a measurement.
{"formula": "Eu3Ir2H12", "space_group": "P-3m1", "property": "Bader charges", "method": {"name": "r²SCAN, with Bader's analysis of the density", "program": "our DFT code", "known_error": "In our tests on over 100 crystals, our DFT code's and VASP's mean charges of an element differed by 0.01 e in the median, and by about 0.3 e at most, in perchlorates, where our DFT code's match a calculation with all the electrons."}, "notes": ["Sites are numbered by element in the order of the structure's list, and are given only where an element's atoms differ by 0.05 e or more.", "A Bader charge is not an oxidation state: in a salt it's usually smaller, and in an alloy it also counts how the atoms share the space.", "Our own script averages the atoms' charges, and gives any maximum of the density on a bond between two like atoms of a non-metal or metalloid to those atoms.", "The values leave out spin–orbit coupling.", "The remaining notes are on the crystal's structure and ground state.", "r²SCAN can make the volume of a compound of divalent Eu 5% too small.", "r²SCAN puts europium's filled 4f states too high, so the real gap may be much wider than r²SCAN's.", "The ground state's two gaps alone don't show whether spin–orbit coupling has inverted the bands.", "With spin–orbit coupling a gap in r²SCAN is usually too narrow, unless the bands are inverted, so it needn't be nearer the real one than the gap without.", "r²SCAN can choose the wrong magnetic order, or give one to a crystal that really has none."], "values": {"mean_charges_e": {"Eu": 1.52, "Ir": -0.01, "H": -0.38}, "charges_of_unlike_sites_e": {"Eu1": 1.59, "Eu2": 1.49}, "mean_basin_volumes_Å3": {"Eu": 19.8, "Ir": 19.3, "H": 7.7}}, "structure": {"cell": {"a": 5.1, "c": 8.442}, "sites": [["Eu", "1a", 0, 0, 0], ["Eu", "2d", "1/3", "2/3", 0.3625], ["Ir", "2d", "1/3", "2/3", 0.7522], ["H", "6i", 0.1771, 0.8229, 0.6387], ["H", "6i", 0.4848, 0.5152, 0.8696]], "relaxed_in": "r²SCAN", "starting_structure": "a guess, made by putting other elements into another crystal's structure, and relaxing or resizing it with learned potentials"}, "ground_state": {"method": "r²SCAN", "program": "our DFT code", "energy_above_hull_meV_per_atom": 0, "magnetic_order": "ferromagnetic"}, "run_times": {"this_property": ["Our DFT code, r²SCAN single point with Bader charges (17 atoms, 8×8×8 k-mesh, spin-polarised): 41 s on 16 vCPUs (Intel Xeon)."]}}